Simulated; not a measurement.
{"material": "Im-3m Ta(111) on R-3m BaNiF₆(11-20)", "family": "metals on semiconductors and insulators", "design": {"substrate": "BaNiF6", "film": "Ta", "fit": 1}, "method": "One abrupt interface between two stoichiometric slabs in vacuum, at 0 K, with the film strained to the substrate. Indices are on the axes of each space group's standard setting. Each crystal was relaxed beforehand in r²SCAN+rVV10 in VASP. The learned potential PET-MAD ranked its faces and endings, and with D3 chose the arrangement, and but for magnetic metals and some other magnets set the film's thinning and inner displacements and each slab's far face, which DFT holds as they are. r²SCAN+rVV10 in our DFT code (PAW, 480 eV, dipole correction) relaxed up to 6 Å on each side of the interface, and the same atoms of each slab alone, for up to three pairs of endings. The values are those of the pair with the highest work of separation less the cost of its two cuts, which is the potential's less what the bare slabs gain in DFT. Band edges are those of the unstrained bulk crystals in HSE06, plus any spin–orbit shift from r²SCAN in VASP, lined up by the atoms' potentials in each slab's middle, and followed to the interface along any field there.", "check_against_measurements": {"summary": "The barriers were compared with published measurements on 249 pairs, whatever face was measured and with a pair's two barriers related by its measured gap, and were 0.45 eV off for electrons and 0.53 for holes (root mean square), with the largest misses on wide gaps. Their differences between two substrates under one metal beat predicting none, though for electrons only narrowly without the gaps of over 5 eV, but those between two metals on one substrate didn't: they were 0.44 eV off against 0.38, though 70% of those measured at 0.2 eV or more had the right sign. The works were compared with those of 62 pairs, mostly from liquid drops on ceramics or glass and then raised by 28% (the median by which the solid metals' calculated surface energies exceed their liquids' measured surface tensions), and were 0.76 J/m² too high on average, most of all on nitrides, SiC and diamond, and their differences were worse than predicting none (1.04 against 0.54 J/m²). The dipole is unchecked. Where two metals' barriers were calculated to differ by 0.65 eV or more, the measured difference was typically a third of that, so a ranking of metals is the calculation's, and may not hold in real contacts. The 25 electron barriers that were calculated at 0.6 eV or less, with 1.5 eV or more for holes, were 0.5 eV too low on average. About a fifth of the library was added after this comparison: most of its magnets, ordered alloys and semimetals, every crystal of over 24 atoms, and those with Pr, Nd or a noble gas. Eleven electron barriers with those metals, seven of them Cr's, were then 0.77 eV off, or 0.43 without Cr on BN, which was 2.2 eV too low. Three more were stopped unfinished.", "properties": {"electron barrier": {"bar": "missed, with an error in a change of substrate of 0.63 eV, against a bar of 0.40 and 1.31 for predicting no change", "least_change_taken_as_resolved": "0.65 eV"}, "hole barrier": {"bar": "missed, with an error in a change of substrate of 0.80 eV, against a bar of 0.40 and 1.71 for predicting no change", "least_change_taken_as_resolved": "0.8 eV"}}, "failed": {"a barrier's change between two metals on one substrate": "an error of 0.44 eV, against a bar of 0.40 and 0.38 for predicting no change", "work of separation": "an error in a change of 1.04 J/m², against a bar of 0.45 and 0.54 for predicting no change"}}, "known_limit": "Against measurements of liquid metals on crystals with a gap, this method's works of separation did worse than predicting no change. They are those of ideal, clean faces, and can be many times the measured ones, above all on diamond, SiC and nitrides.", "warnings": ["Nothing tests how far the two crystals would react in time, or whether this interface could be grown. Other faces, endings or oxygen contents can give very different values."], "caution": "Some of these results are doubtful; see the notes after them.", "substrate": {"formula": "BaNiF6", "space_group": "R-3m", "lattice_lengths_A": [7.248, 7.248, 6.913], "face": "(11-20)", "cells_in_the_ending": 1, "outer_planes_before_relaxing": "F₂, BaNiF₂ at 1.2 Å, F₂ at 2.5 Å", "on_the_relaxed_bare_face": "each element's outermost atom lies at a depth of 0.0 Å for F, 1.2 Å for Ni and 1.4 Å for Ba", "hse06_gap_eV": 3.98, "r2scan_rvv10_gap_without_spin_orbit_coupling_eV": 2.13, "spin_orbit_coupling_included": true, "bare_ionisation_energy_eV": 10.6, "bare_electron_affinity_eV": 6.61}, "film": {"formula": "Ta", "space_group": "Im-3m", "lattice_lengths_A": [3.294, 3.294, 3.294], "face": "(111)", "cells_in_the_ending": 1, "outer_planes_before_relaxing": "Ta, Ta at 1.0 Å, Ta at 1.9 Å, Ta at 2.9 Å", "note": "The lattice lengths are the unstrained crystal's, and the bare levels the strained film's.", "bare_work_function_eV": 4.01}, "fit": "3 cells of Ta(111) on 2 of BaNiF₆(11-20), with [10-1] along [1-10-1], in 57.9 Å² and 119 atoms; the film is strained by +3.7% and −1.1% in the plane and −1.1% along its normal", "values": {"electron_barrier_eV": 0.49, "hole_barrier_eV": 3.49, "work_of_separation_J_per_m2": 4.4, "shortest_distance_across_A": 1.94, "interface_dipole_eV": -3.09}, "standard_errors": {"electron_barrier_eV": 0.2, "hole_barrier_eV": 0.2, "interface_dipole_eV": 0.2}, "definitions": {"electron_barrier_eV": "The substrate's conduction edge less the Fermi level.", "hole_barrier_eV": "The Fermi level less the substrate's valence edge.", "work_of_separation_J_per_m2": "The energy to part the interface into two relaxed slabs, with the film still strained.", "shortest_distance_across_A": "The shortest distance between an atom of the substrate and one of the film.", "interface_dipole_eV": "How far joining raises the film's levels against the substrate's, from where a common vacuum level puts them.", "standard_errors": "Rough allowances for tied endings, a field in a slab, charge in r²SCAN's bands or a semimetal's gap on the k-mesh. They aren't statistical, and leave out the method's own error."}, "search": ["the learned potential PET-MAD, with D3's dispersion, relaxed 32 placings, and has a work of separation of 4.76 J/m² for this one", "BaNiF₆ ends, before relaxing and in one cell of its face, in F₂, BaNiF₂ at 1.2 Å, F₂ at 2.5 Å"], "other_endings": [], "bonding": "shortest distance across 1.94 Å (Ta–F, the film's atom first); contacts within 1.17 times their covalent radii and 0.7 Å of both atoms' shortest: Ta–F 24.2 per nm² at 1.94–2.27 Å, Ta–Ni 1.7 per nm² at 2.34 Å", "structure": {"cell_A": [[4.777, 0.0, 0.0], [1.892, 12.111, 0.0], [0.0, 0.0, 43.2]], "symbols": "F F Ba Ni F F F F F F Ba Ni F F F F F F Ba Ni F F F F F F Ba Ni F F F F F F Ba Ni F F F F F F Ba Ni F F F F F F Ba Ni F F F F F F Ba Ni F F F F F F Ba Ni F F F F F F Ba Ni F F F F Ta Ta Ta Ta Ta Ta Ta Ta Ta Ta Ta Ta Ta Ta Ta Ta Ta Ta Ta Ta Ta Ta Ta Ta Ta Ta Ta Ta Ta Ta Ta Ta Ta Ta Ta Ta Ta Ta Ta", "substrate_atoms": 80, "positions_from_the_learned_potential_A": [[2.76, 3.67, 6.69], [0.54, 2.41, 6.72], [3.33, 6.06, 8.06], [1.67, 3.03, 7.92], [2.44, 1.43, 7.88], [0.89, 4.64, 7.92], [0.56, 2.43, 9.2], [2.81, 3.63, 9.18], [3.51, 0.59, 10.41], [4.59, 5.48, 10.41], [4.05, 3.03, 11.61], [5.72, 6.06, 11.65], [1.69, 4.45, 11.63], [1.64, 1.62, 11.65], [4.59, 5.47, 12.89], [3.53, 0.58, 12.89], [2.8, 3.61, 14.04], [0.53, 2.44, 14.04], [3.33, 6.06, 15.28], [1.67, 3.03, 15.28], [2.41, 1.41, 15.28], [0.93, 4.65, 15.28], [0.53, 2.44, 16.51], [2.8, 3.61, 16.51], [3.53, 0.58, 17.66], [4.59, 5.47, 17.66], [4.07, 3.04, 18.71], [5.69, 6.13, 18.92], [1.78, 4.55, 19.17], [1.58, 1.6, 18.94], [4.6, 5.49, 20.28], [3.49, 0.72, 20.19], [3.01, 3.09, 21.97], [0.66, 2.07, 21.85], [6.4, 11.77, 22.14], [1.93, 2.2, 23.08], [3.24, 1.82, 24.45], [5.21, 4.62, 23.8], [0.8, 1.34, 24.36], [2.84, 4.39, 24.77], [6.1, 9.73, 6.69], [3.87, 8.47, 6.72], [4.78, 0.01, 8.06], [5.0, 9.09, 7.92], [5.78, 7.48, 7.88], [4.23, 10.7, 7.92], [3.9, 8.48, 9.2], [6.14, 9.68, 9.18], [2.07, 6.65, 10.41], [3.15, 11.54, 10.41], [2.61, 9.09, 11.61], [2.39, 0.0, 11.65], [5.02, 10.5, 11.63], [4.98, 7.67, 11.65], [3.14, 11.53, 12.89], [2.08, 6.64, 12.89], [6.14, 9.67, 14.04], [3.86, 8.5, 14.04], [1.89, 12.11, 15.28], [5.0, 9.08, 15.28], [5.74, 7.47, 15.28], [4.26, 10.7, 15.28], [3.86, 8.5, 16.51], [6.14, 9.67, 16.51], [2.08, 6.64, 17.66], [3.14, 11.53, 17.66], [2.61, 9.11, 18.62], [2.38, 0.01, 18.92], [5.11, 10.53, 19.06], [4.87, 7.72, 18.88], [3.2, 11.42, 20.27], [2.02, 6.96, 20.11], [1.8, 9.02, 22.25], [4.59, 7.22, 22.54], [2.54, 5.59, 22.03], [5.17, 8.72, 23.33], [2.37, 6.72, 24.58], [4.12, 11.57, 23.75], [3.62, 9.02, 24.44], [5.85, 10.01, 24.58], [2.14, 8.27, 36.51], [4.56, 6.93, 35.78], [2.21, 5.6, 35.05], [4.65, 4.26, 33.94], [4.53, 6.95, 33.05], [2.19, 5.61, 32.11], [2.07, 8.31, 31.16], [4.51, 6.98, 30.22], [2.17, 5.64, 29.28], [2.05, 8.35, 28.32], [4.52, 6.95, 27.37], [2.2, 5.67, 26.44], [1.95, 8.4, 25.66], [4.69, 4.23, 36.51], [2.34, 2.9, 35.78], [4.77, 1.56, 35.05], [2.43, 0.22, 33.94], [2.31, 2.92, 33.05], [4.75, 1.57, 32.11], [4.63, 4.27, 31.16], [2.27, 2.93, 30.23], [4.71, 1.59, 29.26], [4.58, 4.28, 28.37], [2.18, 2.93, 27.43], [4.64, 1.63, 26.33], [4.66, 4.35, 25.65], [2.47, 0.2, 36.51], [2.0, 10.97, 35.78], [4.44, 9.63, 35.05], [2.1, 8.29, 33.94], [1.98, 10.99, 33.05], [4.42, 9.65, 32.11], [2.41, 0.24, 31.16], [1.96, 11.01, 30.22], [4.38, 9.68, 29.26], [2.37, 0.26, 28.34], [1.96, 11.1, 27.36], [4.31, 9.67, 26.43], [2.24, 0.27, 25.63]], "relaxed_positions_A": [[2.76, 3.67, 6.69], [0.54, 2.41, 6.72], [3.33, 6.06, 8.06], [1.67, 3.03, 7.92], [2.44, 1.43, 7.88], [0.89, 4.64, 7.92], [0.56, 2.43, 9.2], [2.81, 3.63, 9.18], [3.51, 0.59, 10.41], [4.59, 5.48, 10.41], [4.05, 3.03, 11.61], [5.72, 6.06, 11.65], [1.69, 4.45, 11.63], [1.64, 1.62, 11.65], [4.59, 5.47, 12.89], [3.53, 0.58, 12.89], [2.8, 3.61, 14.04], [0.53, 2.44, 14.04], [3.33, 6.06, 15.28], [1.67, 3.03, 15.28], [2.41, 1.41, 15.28], [0.93, 4.65, 15.28], [0.53, 2.44, 16.51], [2.8, 3.61, 16.51], [3.53, 0.58, 17.66], [4.59, 5.47, 17.66], [4.07, 3.01, 18.76], [5.66, 6.12, 18.94], [1.77, 4.52, 19.2], [1.58, 1.61, 18.95], [4.54, 5.4, 20.33], [3.48, 0.69, 20.2], [3.23, 2.96, 21.9], [0.87, 2.12, 21.76], [6.43, 11.82, 22.19], [2.1, 2.18, 23.0], [3.35, 1.78, 24.41], [5.29, 4.27, 23.71], [0.9, 1.49, 24.31], [2.87, 4.29, 24.82], [6.1, 9.73, 6.69], [3.87, 8.47, 6.72], [4.78, 0.01, 8.06], [5.0, 9.09, 7.92], [5.78, 7.48, 7.88], [4.23, 10.7, 7.92], [3.9, 8.48, 9.2], [6.14, 9.68, 9.18], [2.07, 6.65, 10.41], [3.15, 11.54, 10.41], [2.61, 9.09, 11.61], [2.39, 0.0, 11.65], [5.02, 10.5, 11.63], [4.98, 7.67, 11.65], [3.14, 11.53, 12.89], [2.08, 6.64, 12.89], [6.14, 9.67, 14.04], [3.86, 8.5, 14.04], [1.89, 12.11, 15.28], [5.0, 9.08, 15.28], [5.74, 7.47, 15.28], [4.26, 10.7, 15.28], [3.86, 8.5, 16.51], [6.14, 9.67, 16.51], [2.08, 6.64, 17.66], [3.14, 11.53, 17.66], [2.58, 9.1, 18.7], [2.37, -0.0, 18.93], [5.06, 10.51, 19.02], [4.83, 7.7, 18.9], [3.16, 11.36, 20.3], [1.98, 6.95, 20.17], [1.26, 9.3, 22.01], [4.82, 6.74, 22.8], [2.49, 5.41, 21.97], [5.18, 8.39, 23.43], [2.57, 6.65, 24.49], [4.11, 11.67, 23.66], [3.24, 9.33, 24.44], [5.6, 9.96, 24.63], [2.08, 8.36, 36.37], [4.5, 7.03, 35.64], [2.16, 5.69, 34.91], [4.6, 4.35, 33.8], [4.47, 7.05, 32.91], [2.14, 5.7, 31.97], [2.02, 8.4, 31.02], [4.48, 7.07, 30.1], [2.17, 5.73, 29.22], [1.98, 8.45, 28.13], [4.54, 7.0, 27.21], [2.25, 5.67, 26.39], [1.77, 8.27, 25.33], [4.63, 4.33, 36.37], [2.28, 2.99, 35.64], [4.71, 1.65, 34.91], [2.37, 0.31, 33.8], [2.25, 3.01, 32.91], [4.69, 1.67, 31.97], [4.57, 4.37, 31.02], [2.25, 3.01, 30.13], [4.69, 1.65, 29.19], [4.59, 4.33, 28.29], [2.23, 2.95, 27.34], [4.66, 1.67, 26.26], [4.78, 4.37, 25.58], [2.41, 0.29, 36.37], [1.95, 11.06, 35.64], [4.38, 9.73, 34.91], [2.04, 8.39, 33.8], [1.92, 11.08, 32.91], [4.36, 9.74, 31.97], [2.35, 0.33, 31.02], [1.9, 11.06, 30.12], [4.33, 9.72, 29.17], [2.32, 0.31, 28.27], [1.86, 11.19, 27.26], [4.19, 9.71, 26.35], [2.21, 0.26, 25.59]], "largest_force_eV_per_A": 0.042}, "notes_on_the_results": {"warnings": ["The Fermi level has reached r²SCAN's own conduction band, whose carriers hold it back, so the barriers are less sure. The edges are read just behind the relaxed atoms.", "The joined cell has rearranged, moving an atom of F in BaNiF₆ by 2.7 Å, and another search could end elsewhere.", "The crystals have begun to react or mix, and the values include that. These atoms have lost at least half of their shortest bonds to their own crystal, and are bonded to the other: 5 F of BaNiF₆ (from Ni to Ta) and 1 Ni of BaNiF₆ (from F to Ta)."]}, "run_times": ["structure search with the learned potential PET-MAD and D3 (119 atoms): 505 s on 16 vCPUs (AMD EPYC).", "r²SCAN+rVV10 potentials and edges of a bulk crystal in our DFT code (8 atoms): 6 s on 16 vCPUs (AMD EPYC).", "HSE06 band edges of a bulk crystal in our DFT code (8 atoms): 9 s on 16 vCPUs (AMD EPYC).", "r²SCAN+rVV10 relaxation of a slab in our DFT code, 3 runs (39 to 119 atoms): 63 to 1,213 s each on 16 vCPUs (AMD EPYC).", "r²SCAN+rVV10 single point of a slab in our DFT code (119 atoms): 258 s on 60 vCPUs (Intel Xeon).", "r²SCAN+rVV10 single point of a slab in our DFT code, 2 runs (39 to 80 atoms): 37 to 145 s each on 16 vCPUs (AMD EPYC)."]}